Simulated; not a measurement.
{"material": "ScSi", "structure_type": "CrB type", "space_group": "Cmcm (63)", "method": "Plane-wave PAW DFT, on a perfect, fully ordered crystal. r²SCAN, PBEsol and RPBE each relaxed it at 0 K within its space group, and searched its primitive cell for a lower electronic or magnetic state. Each keeps its own lattice. The main method is r²SCAN, whose lattice and moments any further method takes, with no such search. Spin–orbit coupling is left out unless it's named. The values are thermal means at 295 K over the interpolated bands' Fermi surface, of both spins. ρλ is the resistivity times the mean free path if every state has the same path, and at equal specularity and reflection a lower one usually means that walls and grain boundaries cost less. Its mean is that of the mean conductivity. The ballistic conductance is per area of the named plane. Sheets are counted in the double-zone scheme where the space group sticks bands together. A separate HSE06 run did search for a lower state, and the doubts give its result. These values have no lab check of their own.", "conventional_cell_by_method": {"r²SCAN": {"a_A": 3.9916, "b_A": 9.8911, "c_A": 3.6634}, "PBEsol": {"a_A": 3.9473, "b_A": 9.8217, "c_A": 3.6393}, "RPBE": {"a_A": 4.0292, "b_A": 9.9873, "c_A": 3.6944}}, "primitive_cell_in_r²SCAN": {"vectors_A": [[1.9958, -4.9456, 0.0], [1.9958, 4.9456, 0.0], [0.0, 0.0, 3.6634]], "fractional_sites": [["Sc", 0.139, 0.861, 0.75], ["Sc", 0.861, 0.139, 0.25], ["Si", 0.4193, 0.5807, 0.75], ["Si", 0.5807, 0.4193, 0.25]]}, "by_method": {"r²SCAN": {"rho_lambda_1e-16_ohm_m2": {"along a": 41.7, "along b": 29.8, "along c": 7.0, "mean": 15.0}, "ballistic_conductance_1e15_S_m2": {"(001)": 0.819, "(100)": 0.25, "(010)": 0.321, "(110)": 0.269, "(101)": 0.627, "(011)": 0.772, "(111)": 0.608, "mean over all planes": 0.501}, "area_of_both_spins_per_A2": 20.4, "mean_speed_1e5_m_s": 4.92, "states_per_eV_and_atom": 0.488}, "PBEsol": {"rho_lambda_1e-16_ohm_m2": {"along a": 39.4, "along b": 28.3, "along c": 6.83, "mean": 14.5}, "ballistic_conductance_1e15_S_m2": {"(001)": 0.841, "(100)": 0.261, "(010)": 0.335, "(110)": 0.281, "(101)": 0.644, "(011)": 0.793, "(111)": 0.625, "mean over all planes": 0.518}, "area_of_both_spins_per_A2": 21.1, "mean_speed_1e5_m_s": 4.6, "states_per_eV_and_atom": 0.528}, "RPBE": {"rho_lambda_1e-16_ohm_m2": {"along a": 41.8, "along b": 30.2, "along c": 7.11, "mean": 15.2}, "ballistic_conductance_1e15_S_m2": {"(001)": 0.806, "(100)": 0.248, "(010)": 0.316, "(110)": 0.266, "(101)": 0.619, "(011)": 0.76, "(111)": 0.6, "mean over all planes": 0.495}, "area_of_both_spins_per_A2": 20.2, "mean_speed_1e5_m_s": 4.48, "states_per_eV_and_atom": 0.546}, "r²SCAN with spin–orbit coupling": {"rho_lambda_1e-16_ohm_m2": {"along a": 41.4, "along b": 29.7, "along c": 6.97, "mean": 14.9}, "ballistic_conductance_1e15_S_m2": {"(001)": 0.821, "(100)": 0.251, "(010)": 0.322, "(110)": 0.27, "(101)": 0.63, "(011)": 0.775, "(111)": 0.61, "mean over all planes": 0.503}, "area_of_both_spins_per_A2": 20.5, "mean_speed_1e5_m_s": 4.92, "states_per_eV_and_atom": 0.49}, "LAK": {"rho_lambda_1e-16_ohm_m2": {"along a": 39.5, "along b": 29.4, "along c": 7.03, "mean": 14.9}, "ballistic_conductance_1e15_S_m2": {"(001)": 0.818, "(100)": 0.26, "(010)": 0.327, "(110)": 0.278, "(101)": 0.63, "(011)": 0.772, "(111)": 0.61, "mean over all planes": 0.504}, "area_of_both_spins_per_A2": 20.6, "mean_speed_1e5_m_s": 5.18, "states_per_eV_and_atom": 0.468}, "TASK": {"rho_lambda_1e-16_ohm_m2": {"along a": 45.7, "along b": 31.1, "along c": 7.02, "mean": 15.3}, "ballistic_conductance_1e15_S_m2": {"(001)": 0.811, "(100)": 0.239, "(010)": 0.311, "(110)": 0.257, "(101)": 0.619, "(011)": 0.765, "(111)": 0.599, "mean over all planes": 0.491}, "area_of_both_spins_per_A2": 20.0, "mean_speed_1e5_m_s": 5.35, "states_per_eV_and_atom": 0.437}, "HSE06": {"rho_lambda_1e-16_ohm_m2": {"along a": 38.9, "along b": 29.5, "along c": 7.0, "mean": 14.8}, "ballistic_conductance_1e15_S_m2": {"(001)": 0.822, "(100)": 0.262, "(010)": 0.326, "(110)": 0.279, "(101)": 0.632, "(011)": 0.775, "(111)": 0.613, "mean over all planes": 0.506}, "area_of_both_spins_per_A2": 20.6, "mean_speed_1e5_m_s": 5.93, "states_per_eV_and_atom": 0.41}}, "mean_rho_lambda": {"range_across_methods_as_percent_of_their_mean": 5.2, "over_copper's_in_the_same_functional": {"r²SCAN": 2.28, "PBEsol": 2.22, "RPBE": 2.19, "r²SCAN with spin–orbit coupling": 2.26, "LAK": 2.26, "TASK": 2.32, "HSE06": 2.25}}, "sheets_in_r²SCAN_at_0_K_with_at_least_1_percent_of_the_area": [{"copies": 1, "form": "open", "percent_of_the_area": 51.0, "mean_speed_1e5_m_s": 5.13}, {"copies": 2, "form": "open", "percent_of_the_area": 49.0, "mean_speed_1e5_m_s": 4.68}], "percent_of_the_projected_states_within_0.1_eV_of_the_Fermi_level_in_r²SCAN": {"Sc s": 2, "Sc p": 3, "Sc d": 76, "Si s": 1, "Si p": 15, "Si d": 2}, "notes_on_the_results": {"doubts": ["In HSE06 the program warned of a possible lower state, with a gap or unpaired spins, though true metals can get that warning too. A search of the primitive cell found none."]}, "run_times": ["r²SCAN relaxation of the crystal, with a search for lower electronic states, in the DFT code (4 atoms): 88 s on 16 vCPUs (AMD EPYC).", "PBEsol relaxation of the crystal, with a search for lower electronic states, in the DFT code (4 atoms): 42 s on 32 vCPUs (AMD EPYC).", "RPBE relaxation of the crystal, with a search for lower electronic states, in the DFT code (4 atoms): 65 s on 32 vCPUs (AMD EPYC).", "r²SCAN Fermi surface, in the DFT code (4 atoms): 20 s on 16 vCPUs (AMD EPYC).", "PBEsol Fermi surface, in the DFT code (4 atoms): 10 s on 16 vCPUs (AMD EPYC).", "RPBE Fermi surface, in the DFT code (4 atoms): 13 s on 16 vCPUs (AMD EPYC).", "r²SCAN with spin–orbit coupling Fermi surface, in the DFT code (4 atoms): 32 s on 16 vCPUs (AMD EPYC).", "LAK Fermi surface, in the DFT code (4 atoms): 11 s on 16 vCPUs (AMD EPYC).", "TASK Fermi surface, in the DFT code (4 atoms): 17 s on 16 vCPUs (Intel Xeon).", "HSE06 Fermi surface, in the DFT code (4 atoms): 25 s on 16 vCPUs (AMD EPYC).", "HSE06 Fermi surface after a search for lower electronic states, in the DFT code (4 atoms): 113 s on 16 vCPUs (AMD EPYC)."]}